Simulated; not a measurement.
{"series": "Single impacts of Ar at 50 eV on a rearranged form of amorphous Si₃N₄ with F and NH, aimed at point 1 of an evenly scattered sequence", "what_changes": "the angle from the normal", "about": "These values are gathered from the members' own records, and the series may have further members that aren't given here. A pair of members is compared in the methods that have both. The methods disagree on it if two put it in opposite orders, each by more than any stated margin, and it's otherwise too close to tell if one is within that margin. Signs are counted likewise. A percentage is null where the mean size is within the margin. Agreement between methods doesn't show that they're right.", "quantities": [{"quantity": "the share of its energy that the projectile takes away, in %", "methods_and_checks": ["Each value is from one trajectory of a neutral atom into a slab at rest, by Born–Oppenheimer dynamics in VASP in the functional that is named. It hasn't been checked against measurements. The periodic cells are small, which can change what leaves and the damage. Such cells were tested against much larger ones with Ar, on a learned potential. Where either cell lost an atom off its top, both lost as many in about 70%. The counts of broken bonds differed by 28% of their mean. Bonds are judged by distance."], "members": [{"member": "0°", "note": "In r²SCAN: The Ar is reflected, and keeps 2.83 eV (5.7% of its energy). Nothing else leaves within 351 fs. Once relaxed, atoms of the slab that have moved by over 1 Å: 2 Si, 1 N, 1 F and 1 H (the deepest began 3.0 Å beneath the host's top). The furthest move is 3.31 Å. Bonds between its remaining atoms that are broken: 3 Si–N. New ones: 4 Si–N and 1 Si–H (1.74 to 2.08 Å). Its own record lists a doubt.", "r²SCAN": 5.7}, {"member": "30°", "note": "In r²SCAN: The Ar is reflected, and keeps 2.43 eV (4.9% of its energy). Nothing else leaves within 315 fs. The impact reaches the slab's back, so the slab wasn't relaxed. Its own record lists a doubt.", "r²SCAN": 4.9}, {"member": "55°", "note": "In r²SCAN: The Ar is reflected, and keeps 10.73 eV (21.5% of its energy). Nothing else leaves within 230 fs. Once relaxed, atoms of the slab that have moved by over 1 Å: 1 F (it began 0.4 Å beneath the host's top). The furthest move is 5.07 Å. Bonds between its remaining atoms that are broken: 1 Si–F. New ones: 1 Si–F (1.68 Å). Its own record lists a doubt.", "r²SCAN": 21.5}, {"member": "75°", "note": "In r²SCAN: The Ar is reflected, and keeps 40.84 eV (81.7% of its energy). Nothing else leaves within 256 fs. No bond is left broken or new.", "r²SCAN": 81.7}]}, {"quantity": "the projectile's greatest depth beneath the host's highest atom, in Å", "methods_and_checks": ["Each value is from one trajectory of a neutral atom into a slab at rest, by Born–Oppenheimer dynamics in VASP in the functional that is named. It hasn't been checked against measurements."], "members": [{"member": "0°", "note": "Its own record lists a doubt.", "r²SCAN": 0.79}, {"member": "30°", "note": "Its own record lists a doubt.", "r²SCAN": 0.38}, {"member": "55°", "note": "Its own record lists a doubt.", "r²SCAN": -0.34}, {"member": "75°", "r²SCAN": -0.78}]}, {"quantity": "the greatest kinetic energy of any of the slab's atoms, in eV", "methods_and_checks": ["Each value is from one trajectory of a neutral atom into a slab at rest, by Born–Oppenheimer dynamics in VASP in the functional that is named. It hasn't been checked against measurements."], "members": [{"member": "0°", "note": "Its own record lists a doubt.", "r²SCAN": 8.13}, {"member": "30°", "note": "Its own record lists a doubt.", "r²SCAN": 18.34}, {"member": "55°", "note": "Its own record lists a doubt.", "r²SCAN": 26.74}, {"member": "75°", "r²SCAN": 3.93}]}, {"quantity": "the potential energy at the step with the greatest force on the projectile, in eV", "methods_and_checks": ["Single points in VASP on structures from one r²SCAN trajectory for each member, counted from the slab at rest and the projectile far away. All the methods share those structures, and what an impact leaves is partly chance, so their agreement doesn't make a jump between members a trend. No such energy has been checked against a measurement."], "members": [{"member": "0°", "note": "Its own record lists a doubt.", "r²SCAN": 21.93, "r²SCAN+rVV10": 21.76, "PBEsol": 21.07, "RPBE": 22.63}, {"member": "30°", "note": "Its own record lists a doubt.", "r²SCAN": 13.98, "r²SCAN+rVV10": 13.81, "PBEsol": 13.12, "RPBE": 14.24}, {"member": "55°", "note": "Its own record lists a doubt.", "r²SCAN": 14.96, "r²SCAN+rVV10": 14.81, "PBEsol": 14.19, "RPBE": 15.27}, {"member": "75°", "r²SCAN": 7.21, "r²SCAN+rVV10": 7.07, "PBEsol": 6.8, "RPBE": 7.74}], "agreement": {"margin": 0.2, "all methods": {"on_each_member's_sign": {"agree": 4, "disagree": 0}, "on_each_pair's_order": {"agree": 6, "disagree": 0}}, "r²SCAN+rVV10 against r²SCAN": {"on_each_member's_sign": {"agree": 4, "disagree": 0}, "on_each_pair's_order": {"agree": 6, "disagree": 0}, "mean_difference": -0.157, "mean_absolute_difference_as_percent_of_the_mean_size": 1.1, "mean_absolute_difference_in_changes_between_members_as_percent_of_their_mean_size": 0.2}, "PBEsol against r²SCAN": {"on_each_member's_sign": {"agree": 4, "disagree": 0}, "on_each_pair's_order": {"agree": 6, "disagree": 0}, "mean_difference": -0.725, "mean_absolute_difference_as_percent_of_the_mean_size": 5.0, "mean_absolute_difference_in_changes_between_members_as_percent_of_their_mean_size": 3.2}, "RPBE against r²SCAN": {"on_each_member's_sign": {"agree": 4, "disagree": 0}, "on_each_pair's_order": {"agree": 6, "disagree": 0}, "mean_difference": 0.45, "mean_absolute_difference_as_percent_of_the_mean_size": 3.1, "mean_absolute_difference_in_changes_between_members_as_percent_of_their_mean_size": 3.4}}}, {"quantity": "the lasting energy of the relaxed slab and of all that left it, in eV", "methods_and_checks": ["Single points in VASP on structures from one r²SCAN trajectory for each member, counted from the slab at rest and the projectile far away. All the methods share those structures, and what an impact leaves is partly chance, so their agreement doesn't make a jump between members a trend. No such energy has been checked against a measurement. The periodic cells are small, which can change what leaves and the damage. Such cells were tested against much larger ones with Ar, on a learned potential. Where either cell lost an atom off its top, both lost as many in about 70%. The counts of broken bonds differed by 28% of their mean. Bonds are judged by distance."], "members": [{"member": "0°", "note": "Its own record lists a doubt.", "r²SCAN": 6.7, "r²SCAN+rVV10": 6.62, "PBEsol": 6.11, "RPBE": 6.47}, {"member": "30°", "note": "The impact reaches the slab's back, so the slab wasn't relaxed. Its own record lists a doubt."}, {"member": "55°", "note": "Its own record lists a doubt.", "r²SCAN": 3.94, "r²SCAN+rVV10": 3.87, "PBEsol": 3.63, "RPBE": 3.99}, {"member": "75°", "note": "No bond is left broken or new."}], "agreement": {"margin": 0.3, "all methods": {"on_each_member's_sign": {"agree": 2, "disagree": 0}, "on_each_pair's_order": {"agree": 1, "disagree": 0}}, "r²SCAN+rVV10 against r²SCAN": {"on_each_member's_sign": {"agree": 2, "disagree": 0}, "on_each_pair's_order": {"agree": 1, "disagree": 0}, "mean_difference": -0.075, "mean_absolute_difference_as_percent_of_the_mean_size": 1.4, "mean_absolute_difference_in_changes_between_members_as_percent_of_their_mean_size": 0.4}, "PBEsol against r²SCAN": {"on_each_member's_sign": {"agree": 2, "disagree": 0}, "on_each_pair's_order": {"agree": 1, "disagree": 0}, "mean_difference": -0.45, "mean_absolute_difference_as_percent_of_the_mean_size": 8.5, "mean_absolute_difference_in_changes_between_members_as_percent_of_their_mean_size": 10.1}, "RPBE against r²SCAN": {"on_each_member's_sign": {"agree": 2, "disagree": 0}, "on_each_pair's_order": {"agree": 1, "disagree": 0}, "mean_difference": -0.09, "mean_absolute_difference_as_percent_of_the_mean_size": 2.6, "mean_absolute_difference_in_changes_between_members_as_percent_of_their_mean_size": 10.1}}}]}